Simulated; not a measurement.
{"material": "C2/m As₂Te₃(201) on I-42d CuGaTe₂(110)", "family": "junctions of semiconductors and insulators", "design": {"substrate": "CuGaTe2", "film": "As2Te3", "fit": 1}, "method": "One abrupt interface between two stoichiometric slabs in vacuum, at 0 K, with the film strained to the substrate. Indices are on the axes of each space group's standard setting. Each crystal was relaxed beforehand in r²SCAN+rVV10 in VASP. The learned potential PET-MAD ranked its faces and endings, and with D3 chose the arrangement, and but for magnetic metals and some other magnets set the film's thinning and inner displacements and each slab's far face, which DFT holds as they are. r²SCAN+rVV10 in our DFT code (PAW, 480 eV, dipole correction) relaxed up to 6 Å on each side of the interface, and the same atoms of each slab alone, for up to three pairs of endings. The values are those of the pair with the highest work of separation less the cost of its two cuts, which is the potential's less what the bare slabs gain in DFT. Band edges are those of the unstrained bulk crystals in HSE06, plus any spin–orbit shift from r²SCAN in VASP, lined up by the atoms' potentials in each slab's middle, and followed to the interface along any field there.", "check_against_measurements": {"summary": "The valence offsets were compared with published measurements on 103 pairs, whatever face was measured, and the conduction offsets on 40, many of them derived from measured gaps. They were 0.91 and 0.93 eV off (root mean square). Half of the valence offsets were within 0.38 eV, but 19 missed by over 1 eV, and the worst by 3.9 eV. Sorted afterwards, those with a face that is said to be made neutral by a partly filled plane, or with a warning of a field, did no better than predicting no change, and those with a gap of over 6 eV were about 1.2 eV off. The work and the dipole are unchecked. About a fifth of the library was added after this comparison: most of its magnets, ordered alloys and semimetals, every crystal of over 24 atoms, and those with Pr, Nd or a noble gas.", "properties": {"valence offset": {"bar": "missed, with a mean error in a change of 0.92 eV, against a bar of 0.35 and 1.76 for predicting no change", "least_change_taken_as_resolved": "0.95 eV"}, "conduction offset": {"bar": "missed, with a mean error in a change of 0.70 eV, against a bar of 0.35 and 1.42 for predicting no change", "least_change_taken_as_resolved": "0.95 eV"}}}, "known_limit": "Our DFT code often warns that a k-mesh, which is shifted off Γ, lacks the crystal's symmetry. For 107 bulk crystals with that warning, the HSE06 gaps were within 0.1 eV of VASP's. Its effect on the slabs is untested.", "warnings": ["Spin–orbit coupling may close or invert As₂Te₃'s gap, which these edges don't allow for, so they may be out by a few tenths of an eV.", "Nothing tests how far the two crystals would react in time, or whether this interface could be grown. Other faces, endings or oxygen contents can give very different values."], "caution": "Some of these results are doubtful; see the notes after them.", "substrate": {"formula": "CuGaTe2", "space_group": "I-42d", "lattice_lengths_A": [6.003, 6.003, 11.971], "face": "(110)", "cells_in_the_ending": 1, "outer_planes_before_relaxing": "CuGaTe₂, CuGaTe₂ at 2.2 Å", "on_the_relaxed_bare_face": "each element's outermost atom lies at a depth of 0.0 Å for Te, 0.9 Å for Ga and 0.9 Å for Cu", "hse06_gap_eV": 1.2, "r2scan_rvv10_gap_without_spin_orbit_coupling_eV": 0.78, "spin_orbit_coupling_included": true, "bare_ionisation_energy_eV": 4.98, "bare_electron_affinity_eV": 3.78}, "film": {"formula": "As2Te3", "space_group": "C2/m", "lattice_lengths_A": [14.653, 4.022, 10.022], "face": "(201)", "cells_in_the_ending": 1, "outer_planes_before_relaxing": "Te, Te at 0.6 Å, AsTe at 1.3 Å, As at 1.9 Å", "on_the_relaxed_bare_face": "each element's outermost atom lies at a depth of 0.0 Å for Te and 1.4 Å for As", "note": "The lattice lengths are the unstrained crystal's, and the bare levels the strained film's.", "hse06_gap_eV": 0.67, "r2scan_rvv10_gap_without_spin_orbit_coupling_eV": 0.57, "spin_orbit_coupling_included": true, "bare_ionisation_energy_eV": 4.97, "bare_electron_affinity_eV": 4.3}, "fit": "3 cells of As₂Te₃(201) on 3 of CuGaTe₂(110), with [010] along [001], in 152.4 Å² and 252 atoms; the film is strained by −0.8% and −1.2% in the plane and +1.1% along its normal", "values": {"valence_offset_eV": -0.43, "conduction_offset_eV": -0.97, "work_of_separation_J_per_m2": 0.25, "shortest_distance_across_A": 2.75, "interface_dipole_eV": -0.45, "alignment": "staggered (type II), with the lower conduction edge in As₂Te₃ and the higher valence edge in CuGaTe₂"}, "standard_errors": {"valence_offset_eV": 0.2, "conduction_offset_eV": 0.2, "interface_dipole_eV": 0.2}, "definitions": {"valence_offset_eV": "The film's valence edge less the substrate's.", "conduction_offset_eV": "The film's conduction edge less the substrate's.", "work_of_separation_J_per_m2": "The energy to part the interface into two relaxed slabs, with the film still strained.", "shortest_distance_across_A": "The shortest distance between an atom of the substrate and one of the film.", "interface_dipole_eV": "How far joining raises the film's levels against the substrate's, from where a common vacuum level puts them.", "standard_errors": "Rough allowances for tied endings, a field in a slab, charge in r²SCAN's bands or a semimetal's gap on the k-mesh. They aren't statistical, and leave out the method's own error."}, "search": ["the learned potential PET-MAD, with D3's dispersion, relaxed 32 placings, and has a work of separation of 0.27 J/m² for this one", "CuGaTe₂ ends, before relaxing and in one cell of its face, in CuGaTe₂, CuGaTe₂ at 2.2 Å", "As₂Te₃ ends, before relaxing and in one cell of its face, in Te, Te at 0.6 Å, AsTe at 1.3 Å, As at 1.9 Å"], "other_endings": [], "bonding": "shortest distance across 2.75 Å (Te–Ga, the film's atom first); contacts within 1.17 times their covalent radii and 0.7 Å of both atoms' shortest: Te–Ga 1.3 per nm² at 2.75–2.92 Å, Te–Cu 0.7 per nm² at 2.79 Å", "structure": {"cell_A": [[-9.765, 6.925, 0.0], [-2.484, -13.85, 0.0], [0.0, 0.0, 60.48]], "symbols": "Te Cu Ga Te Te Cu Ga Te Te Cu Ga Te Te Cu Ga Te Te Cu Ga Te Te Cu Ga Te Te Cu Ga Te Te Cu Ga Te Te Cu Ga Te Te Cu Ga Te Te Cu Ga Te Te Cu Ga Te Te Cu Ga Te Te Cu Ga Te Te Cu Ga Te Te Cu Ga Te Te Cu Ga Te Te Cu Ga Te Te Cu Ga Te Te Cu Ga Te Te Cu Ga Te Te Cu Ga Te Te Cu Ga Te Te Cu Ga Te Te Cu Ga Te Te Cu Ga Te Te Cu Ga Te Te Cu Ga Te Te Cu Ga Te Te Cu Ga Te Te Cu Ga Te Te Cu Ga Te Te Cu Ga Te Te Te As Te As As Te As Te Te Te Te As Te As As Te As Te Te Te Te As Te As As Te As Te Te Te Te As Te As As Te As Te Te Te Te As Te As As Te As Te Te Te Te As Te As As Te As Te Te Te Te As Te As As Te As Te Te Te Te As Te As As Te As Te Te Te Te As Te As As Te As Te Te Te Te As Te As As Te As Te Te Te Te As Te As As Te As Te Te Te Te As Te As As Te As Te Te", "substrate_atoms": 132, "positions_from_the_learned_potential_A": [[-5.0, -4.22, 7.77], [-2.81, -3.1, 8.46], [-5.39, -6.72, 8.43], [-2.57, -0.82, 7.49], [-1.25, -4.41, 9.93], [-3.48, -0.09, 9.78], [-8.58, 3.53, 9.97], [-6.01, -0.78, 10.02], [-2.42, -0.84, 12.02], [-4.91, -6.91, 12.07], [-2.45, -3.48, 12.08], [-4.94, -4.35, 12.13], [-6.15, -0.91, 14.15], [-6.12, -3.46, 14.2], [-11.01, 0.0, 14.2], [-1.21, -4.29, 14.25], [-4.88, -4.29, 16.28], [-2.46, -3.46, 16.33], [-4.91, -6.92, 16.33], [-2.48, -0.91, 16.37], [-1.26, -4.37, 18.4], [-11.01, 0.0, 18.45], [-6.12, -3.46, 18.45], [-6.09, -0.83, 18.5], [-2.42, -0.83, 20.52], [-4.91, -6.92, 20.57], [-2.46, -3.46, 20.57], [-4.93, -4.37, 20.62], [-6.15, -0.91, 22.64], [-6.12, -3.46, 22.69], [-11.01, 0.0, 22.69], [-1.21, -4.29, 22.74], [-4.86, -4.29, 24.76], [-2.42, -3.51, 24.87], [-4.9, -6.92, 24.81], [-2.43, -0.94, 24.82], [-1.28, -4.4, 26.99], [-3.66, 0.03, 26.8], [-6.06, -3.5, 26.98], [-6.05, -0.86, 26.92], [-2.7, -0.77, 28.98], [-5.23, -6.76, 28.54], [-2.47, -3.34, 29.15], [-4.97, -4.34, 29.22], [-7.43, 2.7, 7.77], [-7.72, -10.03, 8.46], [-7.82, 0.21, 8.43], [-7.49, -7.74, 7.49], [-3.68, 2.52, 9.93], [-8.39, -7.01, 9.78], [-3.73, -10.32, 9.97], [-10.92, -7.7, 10.02], [-7.33, -7.77, 12.02], [-7.34, 0.01, 12.07], [-4.88, 3.44, 12.08], [-7.37, 2.58, 12.13], [-8.57, 6.02, 14.15], [-8.55, 3.46, 14.2], [-3.67, 0.0, 14.2], [-6.12, -11.21, 14.25], [-7.3, 2.64, 16.28], [-7.37, -10.39, 16.33], [-7.34, 0.0, 16.33], [-7.39, -7.83, 16.37], [-3.69, 2.56, 18.4], [-3.67, 0.0, 18.45], [-8.55, 3.46, 18.45], [-11.0, -7.75, 18.5], [-7.33, -7.75, 20.52], [-7.34, 0.0, 20.57], [-7.37, -10.39, 20.57], [-7.36, 2.56, 20.62], [-8.57, 6.02, 22.64], [-8.55, 3.46, 22.69], [-3.67, 0.0, 22.69], [-6.12, -11.21, 22.74], [-7.32, 2.65, 24.75], [-7.39, -10.35, 24.79], [-7.35, 0.01, 24.8], [-7.4, -7.8, 24.9], [-3.72, 2.58, 26.85], [-8.48, -7.03, 27.13], [-8.62, 3.5, 26.89], [-10.98, -7.72, 27.06], [-7.38, -7.71, 29.34], [-7.77, 0.07, 28.46], [-7.42, -10.26, 28.98], [-7.39, 2.52, 28.95], [-2.57, -11.15, 7.77], [-10.15, -3.1, 8.46], [-0.48, 0.21, 8.43], [-9.91, -0.82, 7.49], [-8.59, -4.41, 9.93], [-10.82, -0.09, 9.78], [-6.15, -3.4, 9.97], [-3.58, -7.7, 10.02], [-9.76, -0.84, 12.02], [-2.48, -13.84, 12.07], [-9.79, -3.48, 12.08], [-2.52, -11.27, 12.13], [-3.72, -7.83, 14.15], [-3.7, -10.39, 14.2], [-8.58, -6.92, 14.2], [-8.54, -4.29, 14.25], [-2.45, -11.21, 16.28], [-9.79, -3.46, 16.33], [0.0, 0.0, 16.33], [-9.81, -0.91, 16.37], [-8.6, -4.37, 18.4], [-8.58, -6.92, 18.45], [-3.7, -10.39, 18.45], [-3.66, -7.75, 18.5], [-9.76, -0.83, 20.52], [0.0, 0.0, 20.57], [-9.79, -3.46, 20.57], [-2.5, -11.29, 20.62], [-3.72, -7.83, 22.64], [-3.7, -10.39, 22.69], [-8.58, -6.92, 22.69], [-8.54, -4.29, 22.74], [-2.44, -11.21, 24.76], [-9.78, -3.47, 24.85], [-12.21, -6.92, 24.85], [-9.81, -0.9, 24.87], [-8.54, -4.45, 26.88], [-10.85, -0.07, 27.07], [-3.75, -10.37, 26.89], [-3.58, -7.74, 26.93], [-9.91, -0.79, 29.36], [-0.36, 0.2, 28.77], [-10.12, -3.11, 28.42], [-2.61, -11.11, 29.12], [-8.24, 0.01, 52.99], [-7.91, 3.92, 52.42], [-6.29, -4.13, 51.66], [-6.66, -8.14, 51.71], [-9.29, 1.97, 51.14], [-5.85, 3.36, 50.54], [-4.41, -4.93, 49.92], [-8.07, -6.66, 49.92], [-7.24, 1.43, 49.23], [-9.4, -8.53, 48.64], [-5.93, -7.11, 47.29], [-5.64, -3.21, 46.65], [-7.28, -9.01, 46.05], [-8.51, 3.12, 45.89], [-7.04, -5.19, 45.36], [-10.09, 0.83, 44.78], [-8.62, -7.48, 44.25], [-6.6, 2.32, 44.08], [-4.99, -5.77, 43.5], [-7.95, 0.43, 42.85], [-7.72, 4.17, 41.55], [-6.65, -8.1, 40.91], [-9.07, 2.27, 40.31], [-6.27, -4.08, 40.14], [-5.57, 3.77, 39.62], [-7.85, -6.36, 39.04], [-7.15, 1.49, 38.51], [-4.36, -4.87, 38.34], [-9.26, -8.35, 37.76], [-5.72, -6.77, 37.11], [-5.45, -3.08, 35.72], [-8.37, 3.12, 35.13], [-6.85, -4.92, 34.46], [-7.17, -8.94, 34.44], [-9.75, 1.09, 33.93], [-6.38, 2.66, 33.23], [-4.96, -5.78, 32.71], [-8.59, -7.3, 32.85], [-7.73, 0.62, 32.02], [-7.43, 4.76, 31.46], [-1.73, -4.61, 52.99], [-1.4, -0.69, 52.42], [-9.55, -1.82, 51.66], [-9.92, -5.83, 51.71], [-2.78, -2.65, 51.14], [-9.11, 5.67, 50.54], [-7.66, -2.62, 49.92], [-11.33, -4.35, 49.92], [-0.73, -3.19, 49.23], [-2.89, -13.15, 48.64], [-9.19, -4.8, 47.29], [-8.89, -0.9, 46.65], [-10.53, -6.7, 46.05], [-2.0, -1.5, 45.89], [-10.29, -2.89, 45.36], [-3.58, -3.79, 44.78], [-11.87, -5.17, 44.25], [-9.85, 4.63, 44.08], [-8.24, -3.46, 43.5], [-1.44, -4.19, 42.85], [-1.21, -0.45, 41.55], [-9.91, -5.79, 40.91], [-2.56, -2.35, 40.31], [-9.53, -1.77, 40.14], [-8.83, 6.08, 39.62], [-11.11, -4.06, 39.04], [-0.64, -3.13, 38.51], [-7.62, -2.56, 38.34], [-2.75, -12.96, 37.76], [-8.97, -4.46, 37.11], [-8.82, -0.71, 35.73], [-2.01, -1.46, 35.11], [-10.1, -2.66, 34.43], [-10.53, -6.77, 34.65], [-3.38, -3.45, 33.73], [-9.61, 4.92, 33.14], [-8.21, -3.4, 32.64], [-11.71, -5.05, 32.98], [-1.32, -3.95, 31.65], [-0.73, 0.08, 31.51], [-4.99, -2.3, 52.99], [-4.65, 1.62, 52.42], [-3.04, -6.44, 51.66], [-3.41, -10.45, 51.71], [-6.04, -0.34, 51.14], [-2.6, 1.05, 50.54], [-10.92, -0.31, 49.92], [-4.82, -8.97, 49.92], [-3.98, -0.88, 49.23], [-6.15, -10.84, 48.64], [-2.68, -9.42, 47.29], [-2.38, -5.52, 46.65], [-4.02, -11.32, 46.05], [-5.26, 0.81, 45.89], [-3.78, -7.5, 45.36], [-6.83, -1.48, 44.78], [-5.36, -9.78, 44.25], [-3.34, 0.02, 44.08], [-1.73, -8.08, 43.5], [-4.7, -1.88, 42.85], [-4.47, 1.86, 41.55], [-3.4, -10.4, 40.91], [-5.81, -0.04, 40.31], [-3.02, -6.39, 40.14], [-2.32, 1.46, 39.62], [-4.6, -8.67, 39.04], [-3.9, -0.82, 38.51], [-10.87, -0.25, 38.34], [-6.01, -10.65, 37.76], [-2.46, -9.07, 37.11], [-2.24, -5.3, 35.76], [-5.17, 0.88, 35.15], [-3.57, -7.23, 34.55], [-4.06, -11.19, 34.46], [-6.53, -1.1, 33.84], [-3.09, 0.25, 33.38], [-1.77, -8.07, 32.71], [-5.33, -9.68, 32.62], [-4.6, -1.62, 31.99], [-4.07, 2.3, 31.21]], "relaxed_positions_A": [[-5.0, -4.22, 7.77], [-2.81, -3.1, 8.46], [-5.39, -6.72, 8.43], [-2.57, -0.82, 7.49], [-1.25, -4.41, 9.93], [-3.48, -0.09, 9.78], [-8.58, 3.53, 9.97], [-6.01, -0.78, 10.02], [-2.42, -0.84, 12.02], [-4.91, -6.91, 12.07], [-2.45, -3.48, 12.08], [-4.94, -4.35, 12.13], [-6.15, -0.91, 14.15], [-6.12, -3.46, 14.2], [-11.01, 0.0, 14.2], [-1.21, -4.29, 14.25], [-4.88, -4.29, 16.28], [-2.46, -3.46, 16.33], [-4.91, -6.92, 16.33], [-2.48, -0.91, 16.37], [-1.26, -4.37, 18.4], [-11.01, 0.0, 18.45], [-6.12, -3.46, 18.45], [-6.09, -0.83, 18.5], [-2.42, -0.83, 20.52], [-4.91, -6.92, 20.57], [-2.46, -3.46, 20.57], [-4.93, -4.37, 20.62], [-6.15, -0.91, 22.64], [-6.12, -3.46, 22.69], [-11.01, 0.0, 22.69], [-1.21, -4.29, 22.74], [-4.86, -4.29, 24.75], [-2.43, -3.5, 24.86], [-4.91, -6.91, 24.8], [-2.43, -0.93, 24.82], [-1.28, -4.41, 26.97], [-3.67, 0.04, 26.79], [-6.05, -3.49, 26.97], [-6.05, -0.86, 26.91], [-2.68, -0.76, 28.97], [-5.21, -6.75, 28.53], [-2.49, -3.32, 29.07], [-4.96, -4.33, 29.22], [-7.43, 2.7, 7.77], [-7.72, -10.03, 8.46], [-7.82, 0.21, 8.43], [-7.49, -7.74, 7.49], [-3.68, 2.52, 9.93], [-8.39, -7.01, 9.78], [-3.73, -10.32, 9.97], [-10.92, -7.7, 10.02], [-7.33, -7.77, 12.02], [-7.34, 0.01, 12.07], [-4.88, 3.44, 12.08], [-7.37, 2.58, 12.13], [-8.57, 6.02, 14.15], [-8.55, 3.46, 14.2], [-3.67, 0.0, 14.2], [-6.12, -11.21, 14.25], [-7.3, 2.64, 16.28], [-7.37, -10.39, 16.33], [-7.34, 0.0, 16.33], [-7.39, -7.83, 16.37], [-3.69, 2.56, 18.4], [-3.67, 0.0, 18.45], [-8.55, 3.46, 18.45], [-11.0, -7.75, 18.5], [-7.33, -7.75, 20.52], [-7.34, 0.0, 20.57], [-7.37, -10.39, 20.57], [-7.36, 2.56, 20.62], [-8.57, 6.02, 22.64], [-8.55, 3.46, 22.69], [-3.67, 0.0, 22.69], [-6.12, -11.21, 22.74], [-7.31, 2.64, 24.73], [-7.39, -10.35, 24.79], [-7.35, 0.01, 24.79], [-7.39, -7.8, 24.9], [-3.73, 2.58, 26.86], [-8.48, -7.03, 27.12], [-8.6, 3.49, 26.87], [-10.97, -7.73, 27.05], [-7.36, -7.69, 29.33], [-7.76, 0.07, 28.44], [-7.43, -10.24, 28.97], [-7.39, 2.51, 28.94], [-2.57, -11.15, 7.77], [-10.15, -3.1, 8.46], [-0.48, 0.21, 8.43], [-9.91, -0.82, 7.49], [-8.59, -4.41, 9.93], [-10.82, -0.09, 9.78], [-6.15, -3.4, 9.97], [-3.58, -7.7, 10.02], [-9.76, -0.84, 12.02], [-2.48, -13.84, 12.07], [-9.79, -3.48, 12.08], [-2.52, -11.27, 12.13], [-3.72, -7.83, 14.15], [-3.7, -10.39, 14.2], [-8.58, -6.92, 14.2], [-8.54, -4.29, 14.25], [-2.45, -11.21, 16.28], [-9.79, -3.46, 16.33], [0.0, 0.0, 16.33], [-9.81, -0.91, 16.37], [-8.6, -4.37, 18.4], [-8.58, -6.92, 18.45], [-3.7, -10.39, 18.45], [-3.66, -7.75, 18.5], [-9.76, -0.83, 20.52], [0.0, 0.0, 20.57], [-9.79, -3.46, 20.57], [-2.5, -11.29, 20.62], [-3.72, -7.83, 22.64], [-3.7, -10.39, 22.69], [-8.58, -6.92, 22.69], [-8.54, -4.29, 22.74], [-2.44, -11.21, 24.75], [-9.78, -3.48, 24.84], [-12.2, -6.92, 24.85], [-9.81, -0.91, 24.87], [-8.54, -4.45, 26.88], [-10.87, -0.05, 27.04], [-3.76, -10.36, 26.87], [-3.59, -7.73, 26.92], [-9.9, -0.78, 29.32], [-0.34, 0.2, 28.74], [-10.1, -3.11, 28.43], [-2.6, -11.12, 29.09], [-8.26, 0.03, 53.01], [-7.93, 3.94, 52.44], [-6.31, -4.11, 51.68], [-6.69, -8.12, 51.73], [-9.31, 1.98, 51.15], [-5.88, 3.38, 50.55], [-4.43, -4.91, 49.93], [-8.09, -6.64, 49.93], [-7.26, 1.44, 49.24], [-9.42, -8.52, 48.65], [-5.95, -7.09, 47.3], [-5.66, -3.19, 46.66], [-7.3, -8.99, 46.06], [-8.53, 3.14, 45.9], [-7.06, -5.17, 45.37], [-10.11, 0.85, 44.8], [-8.64, -7.46, 44.26], [-6.62, 2.34, 44.09], [-5.01, -5.75, 43.51], [-7.97, 0.45, 42.86], [-7.74, 4.19, 41.56], [-6.67, -8.08, 40.92], [-9.09, 2.29, 40.32], [-6.29, -4.06, 40.15], [-5.59, 3.79, 39.63], [-7.87, -6.34, 39.05], [-7.17, 1.51, 38.52], [-4.38, -4.85, 38.35], [-9.28, -8.33, 37.77], [-5.74, -6.75, 37.12], [-5.49, -3.05, 35.74], [-8.38, 3.15, 35.13], [-6.87, -4.91, 34.49], [-7.24, -9.0, 34.47], [-9.79, 1.12, 33.93], [-6.43, 2.65, 33.24], [-4.95, -5.74, 32.76], [-8.66, -7.33, 32.91], [-7.79, 0.62, 32.05], [-7.45, 4.73, 31.47], [-1.75, -4.59, 53.01], [-1.42, -0.67, 52.44], [-9.57, -1.8, 51.68], [-9.94, -5.81, 51.73], [-2.8, -2.63, 51.15], [-9.13, 5.69, 50.55], [-7.69, -2.6, 49.93], [-11.35, -4.33, 49.93], [-0.75, -3.17, 49.24], [-2.91, -13.13, 48.65], [-9.21, -4.78, 47.3], [-8.91, -0.88, 46.66], [-10.55, -6.68, 46.06], [-2.02, -1.48, 45.9], [-10.31, -2.87, 45.37], [-3.6, -3.77, 44.8], [-11.9, -5.15, 44.26], [-9.87, 4.65, 44.09], [-8.26, -3.44, 43.51], [-1.46, -4.17, 42.86], [-1.23, -0.43, 41.56], [-9.93, -5.77, 40.92], [-2.58, -2.33, 40.32], [-9.55, -1.75, 40.15], [-8.85, 6.1, 39.63], [-11.13, -4.04, 39.05], [-0.66, -3.11, 38.52], [-7.64, -2.54, 38.35], [-2.77, -12.94, 37.77], [-8.99, -4.44, 37.12], [-8.82, -0.68, 35.74], [-1.99, -1.46, 35.14], [-10.12, -2.64, 34.46], [-10.62, -6.86, 34.71], [-3.38, -3.43, 33.75], [-9.63, 4.96, 33.15], [-8.2, -3.35, 32.68], [-11.75, -5.07, 33.06], [-1.35, -3.92, 31.7], [-0.74, 0.12, 31.51], [-5.01, -2.28, 53.01], [-4.67, 1.63, 52.44], [-3.06, -6.42, 51.68], [-3.43, -10.43, 51.73], [-6.06, -0.32, 51.15], [-2.62, 1.07, 50.55], [-10.94, -0.29, 49.93], [-4.84, -8.95, 49.93], [-4.0, -0.86, 49.24], [-6.17, -10.82, 48.65], [-2.7, -9.4, 47.3], [-2.4, -5.5, 46.66], [-4.04, -11.3, 46.06], [-5.28, 0.83, 45.9], [-3.8, -7.48, 45.37], [-6.85, -1.46, 44.8], [-5.39, -9.77, 44.26], [-3.36, 0.04, 44.09], [-1.75, -8.06, 43.51], [-4.72, -1.86, 42.86], [-4.49, 1.88, 41.56], [-3.42, -10.39, 40.92], [-5.83, -0.02, 40.32], [-3.04, -6.37, 40.15], [-2.34, 1.48, 39.63], [-4.62, -8.65, 39.05], [-3.92, -0.8, 38.52], [-10.89, -0.23, 38.35], [-6.03, -10.64, 37.77], [-2.48, -9.06, 37.12], [-2.24, -5.26, 35.81], [-5.18, 0.89, 35.16], [-3.58, -7.2, 34.62], [-4.15, -11.22, 34.51], [-6.57, -1.11, 33.85], [-3.14, 0.24, 33.39], [-1.76, -8.0, 32.77], [-5.37, -9.7, 32.64], [-4.6, -1.64, 32.02], [-4.1, 2.29, 31.23]], "largest_force_eV_per_A": 0.021}, "notes_on_the_results": {"warnings": ["In r²SCAN's narrower gaps the two crystals' bands overlap, so charge that passes between them may make the offsets too small."]}, "run_times": ["structure search with the learned potential PET-MAD and D3 (252 atoms): 605 s on 16 vCPUs (AMD EPYC).", "r²SCAN+rVV10 potentials and edges of a bulk crystal in our DFT code, 2 runs (8 to 10 atoms): 6 to 8 s each on 16 vCPUs (AMD EPYC).", "HSE06 band edges of a bulk crystal in our DFT code, 2 runs (8 to 10 atoms): 19 to 24 s each on 16 vCPUs (AMD EPYC, Intel Xeon).", "r²SCAN+rVV10 relaxation of a slab in our DFT code (252 atoms): 840 s on 60 vCPUs (Intel Xeon).", "r²SCAN+rVV10 single point of a slab in our DFT code (252 atoms): 364 s on 60 vCPUs (Intel Xeon).", "r²SCAN+rVV10 relaxation of a slab in our DFT code, 2 runs (120 to 132 atoms): 565 to 608 s each on 16 vCPUs (Intel Xeon).", "r²SCAN+rVV10 single point of a slab in our DFT code, 2 runs (120 to 132 atoms): 228 to 274 s each on 16 vCPUs (Intel Xeon).", "r²SCAN+rVV10 relaxation of a slab in our DFT code, with no result as it stopped with an error, 2 runs: 272 to 606 s each on 16 vCPUs (Intel Xeon).", "r²SCAN+rVV10 single point of a slab in our DFT code, with no result as it stopped with an error, 2 runs: 348 to 498 s each on 16 vCPUs (Intel Xeon)."]}